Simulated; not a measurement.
{"property": "how strain changes a point defect's energies", "host": "monoclinic ZrO2", "formula": "ZrO2", "defect": "C on a site of O paired with Ti on a site of Zr", "symbol": "C_O–Ti_Zr", "method": "Plane-wave PAW DFT, in a supercell of 144 sites with one k-point away from Γ, Gaussian smearing of 0.01 eV and no symmetry, at 0 K and without vibrations, dispersion or spin–orbit coupling. Each charge starts from its own lowest site, structure and spin, which a search of many sites, rebonded shapes and random moves had found in r²SCAN and HSE06, without strain and with an older build. HSE06 relaxed the atoms to 0.005 eV/Å without strain, and to 0.01 at each strain of the series. DD-r²SCAN and r²SCAN each moved the atoms again, without strain. Each method has its own lattice and elastic constants, and its cutoff's middle is 510 eV in HSE06, 570 eV in DD-r²SCAN and 570 eV in r²SCAN. DD-r²SCAN is a dielectric-dependent global hybrid on r²SCAN, whose 20.6% of exact exchange is the inverse of r²SCAN's optical permittivity. Each relaxed cell was searched for lower electronic states. A strained one starts from the unstrained structure and magnetic order, so another form may come lower under strain. Dipoles come from the stress less the perfect supercell's, averaged over the defect's own symmetry. Charged formation energies have Kumagai and Oba's correction, with r²SCAN's static permittivity and its slope in the strain. Their dipoles take the band edge's own slope, in place of the program's estimated offset.", "known_error": "Against measurements, and as a share of their mean size, HSE06 missed the volumes of 12 dopants in Si, Ge, GaAs and diamond by 20% on average, the pressure shifts of 16 levels in Si, Ge, GaAs and InP by 19%, and the traceless dipoles of 6 defects in Si and diamond by 26%, with every clear sign right. Most of those levels' shifts are largely the band's own. No other host was checked, and so no oxide or nitride.", "definitions": "Strain and stress are positive in tension. The conventional cell's a lies along x and its b in the plane of x and y, and tensors are listed as xx, yy, zz, yz, xz and xy. The elastic dipole is minus the formation energy's slope in the strain, with the atoms' chemical potentials fixed. The relaxation volume is that energy's slope in the pressure, where 1 Å³ is 6.24 meV/GPa. It's the crystal's change of volume at a fixed number of sites. An atom's listed neighbours are only its nearest, and may leave out bonds that are over about a tenth longer. A charged defect's values depend on where its electrons go, and have the Fermi level tied to the valence band's top unless they name the conduction band. Where a strain splits either edge, dipoles and slopes take its mean, while the series takes the highest valence state and the lowest conduction one. Under biaxial strain the crystal is a film on the named plane with a free face, and under uniaxial stress a bar along the named direction with free sides, both by linear elasticity. The values hold only for the printed form and its copies under the host's symmetry. Any form on an unlike site or along an unlike bond wasn't strained, though it can lie close in energy and have slopes of the other sign.", "notes": ["By the search it can also take the charge -3 and +6, at which it wasn't strained."], "host_crystal": {"space_group": "P2_1/c", "a_b_c_Å": {"HSE06": [5.15, 5.197, 5.323], "DD-r²SCAN": [5.135, 5.199, 5.305], "r²SCAN": [5.153, 5.225, 5.33]}, "β_in_HSE06_degrees": 99.6, "volume_per_atom_Å3": {"HSE06": 11.71, "DD-r²SCAN": 11.65, "r²SCAN": 11.8}, "bulk_modulus_GPa": {"HSE06": 203, "DD-r²SCAN": 185, "r²SCAN": 176}, "elastic_constants_in_HSE06_GPa": {"C11": 344, "C12": 177, "C13": 107, "C15": 45, "C22": 393, "C23": 170, "C25": -6, "C33": 293, "C35": 1, "C44": 87, "C46": -10, "C55": 92, "C66": 130}, "band_gap_eV": {"HSE06": 5.3, "DD-r²SCAN": 6.02, "r²SCAN": 4.15}, "gap_under_pressure_meV_per_GPa": {"HSE06": -3.6, "DD-r²SCAN": 1.9, "r²SCAN": 0.8}, "dipole_to_add_per_unit_charge_for_the_conduction_band_in_HSE06_eV": [0.1, 3.7, -3.5, 0.0, -2.1, 0.0]}, "states": [{"charge": 4, "net_spin_μB": 0, "structure_in_HSE06": {"point_group_within_0.1_Å": "1", "in_words": "One C lies between the sites, with 2 O at 1.26 to 1.29 Å and 1 Ti at 2.09 Å. One Ti lies between the sites, with 4 O at 1.86 to 1.94 Å, 1 C at 2.09 Å and 1 O at 2.17 Å. A site of Zr, which in the perfect crystal has 7 neighbours at a mean 2.15 Å, is empty, with 2 O at 1.98 to 2.02 Å and 4 O at 2.20 to 2.33 Å from its middle. A site of O, which in the perfect crystal has 3 neighbours at a mean 2.08 Å, is empty, with 2 Zr at 2.28 to 2.34 Å from its middle. The host's other largest moves are O by 0.47 Å, O by 0.37 Å and O by 0.34 Å.", "nearest_atoms_Å": ["C -0.36 -0.87 -0.18", "Ti 1.47 0.04 0.26", "O -0.99 -1.51 0.70", "O -0.69 -0.99 -1.43", "O 1.10 1.36 1.52", "O 1.55 -1.17 1.72", "O 1.99 -1.33 -0.97", "O 1.42 1.38 -1.14", "O 3.48 0.78 -0.05", "O -3.42 1.41 -0.99", "Zr -2.71 2.64 0.65", "Zr -2.29 0.26 -2.24"]}, "Bader_charges_and_volumes_in_HSE06": "C +1.30 e and 7.4 Å³; Ti +2.31 e and 6.9 Å³; the perfect host's O -1.36 e and 12.7 Å³; the perfect host's Zr +2.73 e and 9.8 Å³", "elastic_dipole_eV": {"HSE06": [5.8, 18.1, 16.1, 1.9, 6.7, -1.3], "DD-r²SCAN": [3.2, 18.5, 11.3, 2.0, 7.4, -1.2], "r²SCAN": [3.6, 18.3, 11.1, 1.8, 6.8, -1.2]}, "relaxation_volume_Å3": {"HSE06": 8.7, "DD-r²SCAN": 4.9, "r²SCAN": 5.6}, "relaxation_volume_with_the_Fermi_level_at_the_conduction_band_Å3": {"HSE06": 6.4, "DD-r²SCAN": 6.2, "r²SCAN": 6.1}, "slopes_of_the_formation_energy": {"meV_per_%_of_biaxial_strain": {"(0 0 1)": {"HSE06": -58, "DD-r²SCAN": -77, "r²SCAN": -83}}, "meV_per_%_of_strain_under_uniaxial_stress": {"[1 0 0]": {"HSE06": 70, "DD-r²SCAN": 94, "r²SCAN": 85}}}}, {"charge": 2, "net_spin_μB": 0, "structure_in_HSE06": {"point_group_within_0.1_Å": "1", "in_words": "One Ti has 5 O at 1.95 to 2.09 Å, 1 C at 1.96 Å and 1 O at 2.32 Å, and lies 0.39 Å from a site of Zr, which in the perfect crystal has 7 neighbours at a mean 2.15 Å. One C lies between the sites, with 2 O at 1.44 to 1.46 Å and 1 Ti at 1.96 Å. A site of O, which in the perfect crystal has 3 neighbours at a mean 2.08 Å, is empty, with 2 Zr at 2.14 to 2.22 Å and 1 Ti at 2.33 Å from its middle. The host's other largest moves are O by 0.59 Å and O by 0.57 Å.", "nearest_atoms_Å": ["Ti 1.09 0.85 -0.16", "C -0.63 -0.08 -0.29", "O -0.27 -0.24 -1.70", "O -0.94 1.33 -0.32", "O 1.44 2.23 1.18", "O 2.29 -0.33 -1.20", "O 1.76 -0.28 1.38", "O 1.81 2.29 -1.46", "Zr -2.27 -1.84 0.12", "Zr 0.32 -1.43 2.45"]}, "Bader_charges_and_volumes_in_HSE06": "Ti +2.15 e and 7.6 Å³; C +0.20 e and 10.1 Å³", "elastic_dipole_eV": {"HSE06": [-2.0, -6.4, -1.9, 1.1, 4.3, 0.0], "DD-r²SCAN": [-2.7, -7.3, -3.6, 1.0, 4.5, 0.4], "r²SCAN": [-2.0, -6.9, -3.2, 1.2, 4.2, 0.5]}, "relaxation_volume_Å3": {"HSE06": -2.6, "DD-r²SCAN": -3.9, "r²SCAN": -3.6}, "relaxation_volume_with_the_Fermi_level_at_the_conduction_band_Å3": {"HSE06": -3.8, "DD-r²SCAN": -3.3, "r²SCAN": -3.4}, "slopes_of_the_formation_energy": {"meV_per_%_of_biaxial_strain": {"(0 0 1)": {"HSE06": 83, "DD-r²SCAN": 80, "r²SCAN": 72}}, "meV_per_%_of_strain_under_uniaxial_stress": {"[1 0 0]": {"HSE06": 14, "DD-r²SCAN": 19, "r²SCAN": 12}}}}, {"charge": -2, "net_spin_μB": 0, "structure_in_HSE06": {"point_group_within_0.1_Å": "1", "in_words": "One C has 1 Ti at 1.86 Å and 3 Zr at 2.17 to 2.21 Å, and lies on a site of O, which in the perfect crystal has 4 neighbours at a mean 2.21 Å. One Ti has 1 C at 1.86 Å, 4 O at 1.97 to 2.14 Å and 1 O at 2.35 Å, and lies 0.33 Å from a site of Zr, which in the perfect crystal has 7 neighbours at a mean 2.15 Å.", "nearest_atoms_Å": ["Ti 0.47 -0.64 -0.48", "C -0.48 0.64 0.48", "O 2.24 0.21 -0.39", "O 1.33 -1.56 1.18", "O -0.08 0.54 -2.14", "O -1.00 -2.00 0.27", "Zr 0.09 2.15 1.92", "Zr -2.09 -0.42 1.47", "Zr -1.63 1.67 -1.10", "O 1.72 -2.39 -1.43"]}, "Bader_charges_and_volumes_in_HSE06": "C -1.71 e and 14.2 Å³; Ti +2.18 e and 7.8 Å³", "elastic_dipole_eV": {"HSE06": [8.1, -0.6, -0.9, 1.5, -0.2, 0.8], "DD-r²SCAN": [9.6, -1.5, 2.4, 1.2, -0.8, 0.8], "r²SCAN": [8.7, -1.6, 1.6, 0.9, -0.8, 0.6]}, "relaxation_volume_Å3": {"HSE06": 2.2, "DD-r²SCAN": 4.9, "r²SCAN": 4.4}, "relaxation_volume_with_the_Fermi_level_at_the_conduction_band_Å3": {"HSE06": 3.3, "DD-r²SCAN": 4.3, "r²SCAN": 4.2}, "slopes_of_the_formation_energy": {"meV_per_%_of_biaxial_strain": {"(0 0 1)": {"HSE06": -83, "DD-r²SCAN": -59, "r²SCAN": -57}}, "meV_per_%_of_strain_under_uniaxial_stress": {"[1 0 0]": {"HSE06": -85, "DD-r²SCAN": -106, "r²SCAN": -97}}}}], "levels": [{"transition": "(+4/+2)", "notes": ["These charges' lowest forms are different centres, on unlike sites, along unlike axes or with their parts exchanged. So this level and its shifts hold only if the defect can move from one to the other."], "above_the_valence_band_eV": {"HSE06": 2.49, "DD-r²SCAN": 2.79, "r²SCAN": 1.71}, "growth_of_its_distance_from_the_valence_band_meV_per_GPa": {"HSE06": -35, "DD-r²SCAN": -28, "r²SCAN": -29}, "growth_of_its_distance_from_the_conduction_band_meV_per_GPa": {"HSE06": 32, "DD-r²SCAN": 30, "r²SCAN": 29}}, {"transition": "(+2/-2)", "notes": ["These charges' lowest forms are different centres, on unlike sites, along unlike axes or with their parts exchanged. So this level and its shifts hold only if the defect can move from one to the other."], "above_the_valence_band_eV": {"HSE06": 3.24, "DD-r²SCAN": 3.6, "r²SCAN": 2.42}, "growth_of_its_distance_from_the_valence_band_meV_per_GPa": {"HSE06": 8, "DD-r²SCAN": 14, "r²SCAN": 13}, "growth_of_its_distance_from_the_conduction_band_meV_per_GPa": {"HSE06": -11, "DD-r²SCAN": -12, "r²SCAN": -12}}], "agreement_of_the_methods": "Each of the defect's volumes and slopes has 3 methods. Of the 16 that aren't close to zero, they agree on every sign, and their range is a median 24% of the largest size. They agree on the order of the charges' volumes.", "series_in_HSE06": {"hydrostatic_pressure": {"volume_change_%": [-1.5, 0.0, 1.5], "pressure_GPa": [2.91, 0.0, -3.05], "band_gap_eV": [5.294, 5.296, 5.311], "charge_+4": {"change_in_formation_energy_meV": [133, 0, -202], "the_same_at_the_conduction_band_meV": [124, 0, -143], "mean_distance_from_C_to_its_2_nearest_O_Å": [1.273, 1.274, 1.274], "mean_distance_from_Ti_to_its_4_nearest_O_Å": [1.898, 1.903, 1.907]}, "charge_+2": {"change_in_formation_energy_meV": [-57, 0, 29], "the_same_at_the_conduction_band_meV": [-61, 0, 59], "mean_distance_from_Ti_to_its_5_nearest_O_Å": [2.017, 2.022, 2.026], "mean_distance_from_C_to_its_2_nearest_O_Å": [1.452, 1.452, 1.451]}, "charge_-2": {"change_in_formation_energy_meV": [64, 0, -32], "mean_distance_from_C_to_its_1_nearest_Ti_Å": [1.866, 1.862, 1.857], "mean_distance_from_Ti_to_its_1_nearest_C_Å": [1.866, 1.862, 1.857]}, "(+4/+2)_between_different_centres_above_the_valence_band_eV": [2.4, 2.495, 2.611], "(+2/-2)_between_different_centres_above_the_valence_band_eV": [3.275, 3.244, 3.229]}, "biaxial_strain_on_(0 0 1)": {"strain_%": [-2.0, -1.0, 0.0, 1.0, 2.0], "stress_GPa": [-8.19, -4.09, 0.0, 3.97, 7.74], "volume_change_per_unit_strain": 1.05, "band_gap_eV": [5.553, 5.396, 5.296, 5.226, 5.17], "rise_of_the_valence_top_beyond_its_mean_slope_meV": [-42, -12, 0, -10, -36], "charge_+4": {"change_in_formation_energy_meV": [-85, 0, 0, -93, -261], "the_same_at_the_conduction_band_meV": [942, 400, 0, -374, -765], "mean_distance_from_C_to_its_2_nearest_O_Å": [1.273, 1.274, 1.274, 1.273, 1.272], "mean_distance_from_Ti_to_its_4_nearest_O_Å": [1.902, 1.902, 1.903, 1.903, 1.903]}, "charge_+2": {"change_in_formation_energy_meV": [-262, -111, 0, 52, 51], "the_same_at_the_conduction_band_meV": [251, 89, 0, -88, -201], "mean_distance_from_Ti_to_its_5_nearest_O_Å": [2.004, 2.013, 2.022, 2.028, 2.035], "mean_distance_from_C_to_its_2_nearest_O_Å": [1.45, 1.451, 1.452, 1.451, 1.449]}, "charge_-2": {"change_in_formation_energy_meV": [218, 97, 0, -74, -135], "mean_distance_from_C_to_its_1_nearest_Ti_Å": [1.869, 1.865, 1.862, 1.858, 1.854], "mean_distance_from_Ti_to_its_1_nearest_C_Å": [1.869, 1.865, 1.862, 1.858, 1.854]}, "(+4/+2)_between_different_centres_above_the_valence_band_eV": [2.406, 2.439, 2.495, 2.568, 2.651], "(+2/-2)_between_different_centres_above_the_valence_band_eV": [3.364, 3.296, 3.244, 3.213, 3.198]}, "uniaxial_stress_along_[1 0 0]": {"strain_%": [-1.0, 0.0, 1.0], "stress_GPa": [-2.3, 0.0, 2.43], "volume_change_per_unit_strain": 0.47, "band_gap_eV": [5.296, 5.296, 5.285], "charge_+4": {"change_in_formation_energy_meV": [-78, 0, 54], "the_same_at_the_conduction_band_meV": [-79, 0, 9], "mean_distance_from_C_to_its_2_nearest_O_Å": [1.275, 1.274, 1.272], "mean_distance_from_Ti_to_its_4_nearest_O_Å": [1.907, 1.903, 1.898]}, "charge_+2": {"change_in_formation_energy_meV": [-13, 0, 8], "the_same_at_the_conduction_band_meV": [-13, 0, -15], "mean_distance_from_Ti_to_its_5_nearest_O_Å": [2.018, 2.022, 2.026], "mean_distance_from_C_to_its_2_nearest_O_Å": [1.451, 1.452, 1.452]}, "charge_-2": {"change_in_formation_energy_meV": [90, 0, -82], "mean_distance_from_C_to_its_1_nearest_Ti_Å": [1.863, 1.862, 1.86], "mean_distance_from_Ti_to_its_1_nearest_C_Å": [1.863, 1.862, 1.86]}, "(+4/+2)_between_different_centres_above_the_valence_band_eV": [2.528, 2.495, 2.472], "(+2/-2)_between_different_centres_above_the_valence_band_eV": [3.27, 3.244, 3.222]}}, "run_times": ["HSE06 relaxation and search for lower states of the perfect supercell, in the DFT code (144 atoms): 37 s on one H200.", "HSE06 relaxation and search for lower states, in the DFT code, 3 runs (144 atoms): 37 to 41 s each on one H100.", "HSE06 relaxations and searches for lower states under strain of the perfect supercell, in the DFT code, 2 runs (144 atoms): 54 to 107 s each on one H100.", "HSE06 relaxations and searches for lower states under strain of the perfect supercell, in the DFT code (144 atoms): 51 s on one H200.", "HSE06 relaxations and searches for lower states under strain, in the DFT code, 3 runs (144 atoms): 259 to 265 s each on one H100.", "DD-r²SCAN relaxation and search for lower states of the perfect supercell, in the DFT code (144 atoms): 49 s on one H200.", "DD-r²SCAN relaxation and search for lower states, in the DFT code, 3 runs (144 atoms): 49 to 79 s each on one H100.", "r²SCAN relaxation and search for lower states of the perfect supercell, in the DFT code (144 atoms): 147 s on 8 vCPUs (AMD EPYC).", "r²SCAN relaxation and search for lower states, in the DFT code, 3 runs (144 atoms): 280 to 548 s each on 8 vCPUs (AMD EPYC 9755, Intel Xeon)."]}